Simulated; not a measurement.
{"formula": "PbPa2O6", "space_group": "P-3m1", "property": "Bader charges", "method": {"name": "r²SCAN, with Bader's analysis of the density", "program": "our DFT code", "known_error": "In our tests on over 100 crystals, our DFT code's and VASP's mean charges of an element differed by 0.01 e in the median, and by about 0.3 e at most, in perchlorates, where our DFT code's match a calculation with all the electrons."}, "notes": ["A Bader charge is not an oxidation state: in a salt it's usually smaller, and in an alloy it also counts how the atoms share the space.", "Our own script averages the atoms' charges, and gives any maximum of the density on a bond between two like atoms of a non-metal or metalloid to those atoms.", "The values leave out spin–orbit coupling.", "The remaining notes are on the crystal's structure and ground state.", "Few compounds of Pa have been made, so a missing competing phase is likelier than usual.", "Where empty 5f levels set the gap, that in r²SCAN can be far narrower than a hybrid functional's, and we haven't tested it against measurement.", "With spin–orbit coupling a gap in r²SCAN is usually too narrow, so it needn't be nearer the real one than the gap without."], "structure": {"cell": {"a": 3.921, "c": 9.657}, "sites": [["Pb", "1a", 0, 0, 0], ["Pa", "2d", "1/3", "2/3", 0.3384], ["O", "2c", 0, 0, 0.2936], ["O", "2d", "1/3", "2/3", 0.127], ["O", "2d", "1/3", "2/3", 0.5751]], "relaxed_in": "r²SCAN", "starting_structure": "a guess, made by putting other elements into another crystal's structure, and relaxing or resizing it with learned potentials"}, "values": {"mean_charges_e": {"Pb": 1.48, "Pa": 2.97, "O": -1.24}, "mean_basin_volumes_Å3": {"Pb": 20.4, "Pa": 15.2, "O": 13.0}}, "ground_state": {"method": "r²SCAN", "program": "our DFT code", "energy_above_hull_meV_per_atom": 0, "magnetic_order": "none"}, "run_times": {"this_property": ["Our DFT code, r²SCAN single point with Bader charges (9 atoms, 400 k-points): 21 s on 4 vCPUs (AMD EPYC)."]}}